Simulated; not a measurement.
{"series": "Core-level shifts of the host's atoms around a guest on a site of Zr in monoclinic ZrO₂", "what_changes": "the guest and the charge, and with them at times the shape or the kind of site", "about": "These values are gathered from the members' own records, and the series may have further members that aren't given here. A pair of members is compared in the methods that have both. The methods disagree on it if two put it in opposite orders, each by more than any stated margin, and it's otherwise too close to tell if one is within that margin. Signs are counted likewise. A percentage is null where the mean size is within the margin. Agreement between methods doesn't show that they're right.", "quantities": [{"quantity": "the O 1s shift of any O that is bonded to H, or else of the defect's own O, or else of the one whose bonds it changes most, or if our count of bonds finds none, of the one within 5.5 Å that has the largest initial-state shift, against its own site in the perfect crystal (or, if it's on none, the mean of the sites), in eV", "methods_and_checks": ["Each is a ΔSCF shift in VASP, with a whole core hole, on r²SCAN's structure in a cell of 144 sites, and is positive for a higher binding energy. A small v is a vacancy. This method missed its lab check: r²SCAN's shifts of hosts' atoms were a mean 56% off those measured for the same bonds at surfaces, at interfaces and in films, mostly too large at charged defects and too small at neutral ones, and its shifts of guests were 89% off. That of Si–H in silicon had the wrong sign, and no metal's line was checked."], "members": [{"member": "Ag_Zr(-1)", "note": "The O is on or near a site of its own, 2.0 Å from the nearest part of the defect, and has 1 Ag at 1.96 Å and 2 Zr at 2.04 to 2.20 Å.", "r²SCAN": -0.17, "HSE06": -0.12, "PBEsol": -0.14}, {"member": "Ag_Zr(-3)", "note": "The O is on or near a site of its own, 2.3 Å from the nearest part of the defect, and has 2 Zr at 1.95 to 2.05 Å and 1 Ag at 2.26 Å.", "r²SCAN": -1.09, "HSE06": -1.16, "PBEsol": -1.02}, {"member": "Al_Zr(-1)", "note": "The O is on or near a site of its own, 2.0 Å from the nearest part of the defect, and has 1 Al at 2.04 Å and 3 Zr at 2.14 to 2.29 Å.", "r²SCAN": -0.43, "HSE06": -0.47, "PBEsol": -0.42}, {"member": "As_Zr(+1)", "note": "The O is on or near a site of its own, 1.9 Å from the nearest part of the defect, and has 1 As at 1.87 Å and 2 Zr at 2.11 Å. Another O shifts the other way, by -0.50 eV in r²SCAN.", "r²SCAN": 0.85, "HSE06": 0.88, "PBEsol": 0.8}, {"member": "As_Zr(-1)", "note": "The O is on or near a site of its own, 1.9 Å from the nearest part of the defect, and has 1 As at 1.86 Å and 2 Zr at 2.13 to 2.14 Å. Another O shifts the other way, by -0.79 eV in r²SCAN.", "r²SCAN": 0.47, "HSE06": 0.46, "PBEsol": 0.41}, {"member": "Au_Zr(+1)", "note": "The O is on or near a site of its own, 2.0 Å from the nearest part of the defect, and has 1 Au at 1.98 Å and 2 Zr at 2.12 to 2.15 Å. With the hole the lowest empty level lies only 0.17 eV in PBEsol above the highest filled one, at this k-point. So some charge may have fallen towards that hole, or another final state may lie close by, and this shift is less sure.", "r²SCAN": 0.97, "HSE06": 1.09, "PBEsol": 0.93}, {"member": "Au_Zr(-1)", "note": "The O is on or near a site of its own, 2.0 Å from the nearest part of the defect, and has 1 Au at 1.96 Å and 2 Zr at 2.05 to 2.22 Å. Another O shifts the other way, by -0.91 eV in r²SCAN.", "r²SCAN": 0.17, "HSE06": 0.2, "PBEsol": 0.2}, {"member": "Au_Zr(-3)", "note": "The O is on or near a site of its own, 2.0 Å from the nearest part of the defect, and has 2 Zr at 2.00 to 2.22 Å, 1 Au at 2.01 Å and 1 O at 2.45 Å.", "r²SCAN": -0.47, "HSE06": -0.49, "PBEsol": -0.39}, {"member": "Ba_Zr(-2)", "note": "The O is on or near a site of its own, 2.4 Å from the nearest part of the defect, and has 2 Zr at 1.94 to 2.07 Å and 1 Ba at 2.42 Å. In r²SCAN an atom of Ba_Zr(-2) moved 0.32 Å from the start, which was HSE06's shape, so the two functionals may differ on its structure.", "r²SCAN": -0.9, "HSE06": -0.94, "PBEsol": -0.86}, {"member": "Be_Zr(-2)", "note": "The O is on or near a site of its own, 1.5 Å from the nearest part of the defect, and has 1 Be at 1.53 Å and 2 Zr at 2.07 to 2.13 Å.", "r²SCAN": -0.17, "HSE06": -0.19, "PBEsol": -0.18}, {"member": "Be_Zr(0)", "note": "The O is on or near a site of its own, 1.9 Å from the nearest part of the defect, and has 1 O at 1.48 Å and 1 Zr at 2.15 Å. In the search for starts, the same atoms had a lower state as another defect, so this one is metastable.", "r²SCAN": 1.62, "HSE06": 1.67, "PBEsol": 1.52}, {"member": "Bi_Zr(+1)", "note": "The O is on or near a site of its own, 2.1 Å from the nearest part of the defect, and has 1 Bi at 2.14 Å and 3 Zr at 2.21 to 2.31 Å.", "r²SCAN": 0.41, "HSE06": 0.46, "PBEsol": 0.37}, {"member": "Bi_Zr(-1)", "note": "The O is on or near a site of its own, 2.4 Å from the nearest part of the defect, and has 3 Zr at 2.13 to 2.22 Å and 1 Bi at 2.42 Å.", "r²SCAN": -0.53, "HSE06": -0.57, "PBEsol": -0.5}, {"member": "Ca_Zr(-2)", "note": "The O is on or near a site of its own, 2.2 Å from the nearest part of the defect, and has 2 Zr at 1.97 to 2.06 Å and 1 Ca at 2.22 Å.", "r²SCAN": -0.87, "HSE06": -0.92, "PBEsol": -0.83}, {"member": "Cd_Zr(-2)", "note": "The O is on or near a site of its own, 2.2 Å from the nearest part of the defect, and has 2 Zr at 1.97 to 2.07 Å and 1 Cd at 2.20 Å.", "r²SCAN": -0.81, "HSE06": -0.85, "PBEsol": -0.77}, {"member": "Cd_Zr(0)", "note": "The O is on or near a site of its own, 3.1 Å from the nearest part of the defect, and has 1 O at 1.48 Å and 2 Zr at 2.13 to 2.31 Å. With the hole the lowest empty level lies only 0.17 eV in PBEsol above the highest filled one, at this k-point, and the far atoms feel only part of the charge that they do of a hole in the perfect crystal (74% in PBEsol). So some charge may have fallen towards that hole, or another final state may lie close by, and this shift is less sure.", "r²SCAN": 2.76, "HSE06": 2.98, "PBEsol": 2.57}, {"member": "Cr_Zr(+2)", "note": "The O is on or near a site of its own, 1.7 Å from the nearest part of the defect, and has 1 Cr at 1.74 Å and 3 Zr at 2.39 to 2.86 Å. In the search for starts, the same atoms had a lower state as another defect, so this one is metastable. In the search for starts, another spin was too close to this closed shell to tell which is lower. With the hole the lowest empty level lies only 0.08 eV in r²SCAN and 0.07 eV in PBEsol above the highest filled one, at this k-point. So some charge may have fallen towards that hole, or another final state may lie close by, and this shift is less sure.", "r²SCAN": 0.75, "HSE06": 0.89, "PBEsol": 0.66}, {"member": "Cu_Zr(-1)", "note": "The O is on or near a site of its own, 1.8 Å from the nearest part of the defect, and has 1 Cu at 1.82 Å and 2 Zr at 2.06 to 2.19 Å. In the search for starts, another spin was too close to this closed shell to tell which is lower. With the hole the lowest empty level lies only 0.16 eV in PBEsol above the highest filled one, at this k-point. So some charge may have fallen towards that hole, or another final state may lie close by, and this shift is less sure.", "r²SCAN": -0.17, "HSE06": -0.1, "PBEsol": -0.16}, {"member": "Cu_Zr(-3)", "note": "The O is on or near a site of its own, 2.0 Å from the nearest part of the defect, and has 2 Zr at 1.96 to 2.05 Å and 1 Cu at 1.97 Å.", "r²SCAN": -0.79, "HSE06": -0.93, "PBEsol": -0.72}, {"member": "Ga_Zr(-1)", "note": "The O is on or near a site of its own, 2.1 Å from the nearest part of the defect, and has 1 Ga at 2.11 Å and 3 Zr at 2.14 to 2.29 Å.", "r²SCAN": -0.46, "HSE06": -0.5, "PBEsol": -0.45}, {"member": "Ge_Zr(-2)", "note": "The O is on or near a site of its own, 2.0 Å from the nearest part of the defect, and has 1 Ge at 1.96 Å and 2 Zr at 2.03 to 2.13 Å.", "r²SCAN": -0.47, "HSE06": -0.52, "PBEsol": -0.45}, {"member": "Ge_Zr(0)", "note": "The O is on or near a site of its own, 1.9 Å from the nearest part of the defect, and has 1 Ge at 1.86 Å and 2 Zr at 2.08 to 2.19 Å. Another O shifts the other way, by -0.63 eV in r²SCAN.", "r²SCAN": 0.27, "HSE06": 0.27, "PBEsol": 0.26}, {"member": "Hf_Zr(0)", "note": "The O is on or near a site of its own, 2.1 Å from the nearest part of the defect, and has 2 Zr at 2.05 to 2.16 Å and 1 Hf at 2.06 Å.", "r²SCAN": 0.01, "HSE06": 0.01, "PBEsol": 0.01}, {"member": "Hg_Zr(-2)", "note": "The O is on or near a site of its own, 2.2 Å from the nearest part of the defect, and has 2 Zr at 1.97 to 2.08 Å and 1 Hg at 2.22 Å.", "r²SCAN": -0.8, "HSE06": -0.83, "PBEsol": -0.76}, {"member": "In_Zr(-1)", "note": "The O is on or near a site of its own, 2.4 Å from the nearest part of the defect, and has 3 Zr at 2.12 to 2.22 Å and 1 In at 2.40 Å.", "r²SCAN": -0.49, "HSE06": -0.53, "PBEsol": -0.49}, {"member": "Ir_Zr(-1)", "note": "The O is on or near a site of its own, 2.0 Å from the nearest part of the defect, and has 1 Ir at 2.02 Å and 2 Zr at 2.04 to 2.09 Å. Another O shifts the other way, by -0.85 eV in r²SCAN.", "r²SCAN": 0.18, "HSE06": 0.16, "PBEsol": 0.23}, {"member": "Ir_Zr(-3)", "note": "The O is on or near a site of its own, 2.1 Å from the nearest part of the defect, and has 1 Ir at 2.07 Å and 3 Zr at 2.11 to 2.25 Å.", "r²SCAN": -0.53, "HSE06": -0.59, "PBEsol": -0.43}, {"member": "La_Zr(-1)", "note": "The O is on or near a site of its own, 2.3 Å from the nearest part of the defect, and has 2 Zr at 1.98 to 2.10 Å and 1 La at 2.27 Å.", "r²SCAN": -0.49, "HSE06": -0.52, "PBEsol": -0.46}, {"member": "Li_Zr(-1)", "note": "The O is on or near a site of its own, 2.1 Å from the nearest part of the defect, and has 1 O at 1.49 Å, 1 Li at 2.08 Å and 1 Zr at 2.17 Å.", "r²SCAN": 1.68, "HSE06": 1.74, "PBEsol": 1.57}, {"member": "Li_Zr(-3)", "note": "The O is on or near a site of its own, 2.0 Å from the nearest part of the defect, and has 2 Zr at 1.97 to 2.05 Å and 1 Li at 2.02 Å.", "r²SCAN": -1.14, "HSE06": -1.2, "PBEsol": -1.11}, {"member": "Mg_Zr(-2)", "note": "The O is on or near a site of its own, 2.1 Å from the nearest part of the defect, and has 2 Zr at 2.00 to 2.09 Å and 1 Mg at 2.08 Å.", "r²SCAN": -0.81, "HSE06": -0.87, "PBEsol": -0.79}, {"member": "Mg_Zr(0)", "note": "The O is on or near a site of its own, 2.1 Å from the nearest part of the defect, and has 1 O at 1.49 Å, 1 Mg at 2.06 Å and 1 Zr at 2.22 Å.", "r²SCAN": 2.18, "HSE06": 2.3, "PBEsol": 2.03}, {"member": "Mo_Zr(+2)", "note": "The O is on or near a site of its own, 1.8 Å from the nearest part of the defect, and has 1 Mo at 1.83 Å and 2 Zr at 2.25 to 2.31 Å.", "r²SCAN": 1.36, "HSE06": 1.47, "PBEsol": 1.28}, {"member": "Nb_Zr(+1)", "note": "The O is on or near a site of its own, 1.9 Å from the nearest part of the defect, and has 1 Nb at 1.92 Å and 2 Zr at 2.16 to 2.24 Å.", "r²SCAN": 0.64, "HSE06": 0.69, "PBEsol": 0.61}, {"member": "Os_Zr(-2)", "note": "The O is on or near a site of its own, 2.3 Å from the nearest part of the defect, and has 3 Zr at 2.13 to 2.29 Å and 1 Os at 2.32 Å.", "r²SCAN": -0.75, "HSE06": -0.84, "PBEsol": -0.65}, {"member": "Pb_Zr(-2)", "note": "The O is on or near a site of its own, 2.3 Å from the nearest part of the defect, and has 2 Zr at 1.96 to 2.08 Å and 1 Pb at 2.29 Å.", "r²SCAN": -0.82, "HSE06": -0.87, "PBEsol": -0.78}, {"member": "Pb_Zr(0)", "note": "The O is on or near a site of its own, 2.2 Å from the nearest part of the defect, and has 1 Pb at 2.17 Å and 3 Zr at 2.18 to 2.27 Å.", "r²SCAN": 0.04, "HSE06": 0.06, "PBEsol": 0.03}, {"member": "Pd_Zr(-2)", "note": "The O is on or near a site of its own, 2.0 Å from the nearest part of the defect, and has 1 Pd at 1.97 Å and 2 Zr at 2.00 to 2.15 Å.", "r²SCAN": -0.4, "HSE06": -0.43, "PBEsol": -0.33}, {"member": "Pd_Zr(0)", "note": "The O is on or near a site of its own, 2.0 Å from the nearest part of the defect, and has 1 Pd at 1.96 Å and 2 Zr at 2.09 to 2.12 Å. Another O shifts the other way, by -0.65 eV in r²SCAN.", "r²SCAN": 0.48, "HSE06": 0.55, "PBEsol": 0.48}, {"member": "Pt_Zr(-2)", "note": "The O is on or near a site of its own, 2.1 Å from the nearest part of the defect, and has 1 Pt at 2.05 Å and 3 Zr at 2.15 to 2.23 Å. Another O shifts the other way, by -1.09 eV in r²SCAN.", "r²SCAN": 0.08, "HSE06": 0.07, "PBEsol": 0.12}, {"member": "Pt_Zr(0)", "note": "The O is on or near a site of its own, 2.0 Å from the nearest part of the defect, and has 1 Pt at 1.98 Å and 2 Zr at 2.08 to 2.12 Å. Another O shifts the other way, by -0.66 eV in r²SCAN.", "r²SCAN": 0.62, "HSE06": 0.66, "PBEsol": 0.63}, {"member": "Re_Zr(+3)", "note": "The O is on or near a site of its own, 1.8 Å from the nearest part of the defect, and has 1 Re at 1.83 Å and 2 Zr at 2.29 to 2.34 Å.", "r²SCAN": 1.89, "HSE06": 2.05, "PBEsol": 1.77}, {"member": "Rh_Zr(-1)", "note": "The O is on or near a site of its own, 2.0 Å from the nearest part of the defect, and has 1 Rh at 1.99 Å and 2 Zr at 2.05 to 2.09 Å. Another O shifts the other way, by -0.83 eV in r²SCAN.", "r²SCAN": 0.1, "HSE06": 0.09, "PBEsol": 0.14}, {"member": "Rh_Zr(-3)", "note": "The O is on or near a site of its own, 2.1 Å from the nearest part of the defect, and has 2 Zr at 2.02 to 2.14 Å and 1 Rh at 2.09 Å.", "r²SCAN": -0.76, "HSE06": -0.87, "PBEsol": -0.65}, {"member": "Ru_Zr(-2)", "note": "The O is on or near a site of its own, 2.3 Å from the nearest part of the defect, and has 3 Zr at 2.12 to 2.24 Å and 1 Ru at 2.34 Å.", "r²SCAN": -0.81, "HSE06": -0.88, "PBEsol": -0.73}, {"member": "Sb_Zr(+1)", "note": "The O is on or near a site of its own, 2.0 Å from the nearest part of the defect, and has 1 Sb at 2.03 Å and 3 Zr at 2.26 to 2.45 Å.", "r²SCAN": 0.63, "HSE06": 0.64, "PBEsol": 0.57}, {"member": "Sb_Zr(-1)", "note": "The O is on or near a site of its own, 2.1 Å from the nearest part of the defect, and has 2 Zr at 2.08 to 2.11 Å and 1 Sb at 2.09 Å. Another O shifts the other way, by -0.67 eV in r²SCAN.", "r²SCAN": 0.01, "HSE06": -0.01, "PBEsol": -0.02}, {"member": "Sc_Zr(-1)", "note": "The O is on or near a site of its own, 2.1 Å from the nearest part of the defect, and has 2 Zr at 2.03 to 2.12 Å and 1 Sc at 2.07 Å.", "r²SCAN": -0.47, "HSE06": -0.49, "PBEsol": -0.45}, {"member": "Si_Zr(0)", "note": "The O is on or near a site of its own, 1.6 Å from the nearest part of the defect, and has 1 Si at 1.64 Å and 2 Zr at 2.18 to 2.23 Å. Another O shifts the other way, by -0.72 eV in r²SCAN.", "r²SCAN": 1.06, "HSE06": 1.07, "PBEsol": 0.98}, {"member": "Sn_Zr(-2)", "note": "The O is on or near a site of its own, 2.2 Å from the nearest part of the defect, and has 2 Zr at 1.99 to 2.10 Å and 1 Sn at 2.17 Å.", "r²SCAN": -0.71, "HSE06": -0.77, "PBEsol": -0.67}, {"member": "Sn_Zr(0)", "note": "The O is on or near a site of its own, 2.1 Å from the nearest part of the defect, and has 1 Sn at 2.10 Å and 3 Zr at 2.20 to 2.33 Å. Another O shifts the other way, by -0.29 eV in r²SCAN.", "r²SCAN": 0.12, "HSE06": 0.11, "PBEsol": 0.1}, {"member": "Sr_Zr(-2)", "note": "The O is on or near a site of its own, 2.3 Å from the nearest part of the defect, and has 2 Zr at 1.95 to 2.06 Å and 1 Sr at 2.30 Å.", "r²SCAN": -0.88, "HSE06": -0.93, "PBEsol": -0.84}, {"member": "Ta_Zr(+1)", "note": "The O is on or near a site of its own, 1.9 Å from the nearest part of the defect, and has 1 Ta at 1.94 Å and 2 Zr at 2.15 to 2.23 Å.", "r²SCAN": 0.63, "HSE06": 0.66, "PBEsol": 0.6}, {"member": "Tc_Zr(+3)", "note": "The O is on or near a site of its own, 1.8 Å from the nearest part of the defect, and has 1 Tc at 1.79 Å and 2 Zr at 2.31 to 2.36 Å. With the hole the lowest empty level lies only 0.13 eV in r²SCAN and 0.12 eV in PBEsol above the highest filled one, at this k-point. So some charge may have fallen towards that hole, or another final state may lie close by, and this shift is less sure.", "r²SCAN": 1.87, "HSE06": 2.09, "PBEsol": 1.75}, {"member": "Ti_Zr(0)", "note": "The O is on or near a site of its own, 1.9 Å from the nearest part of the defect, and has 1 Ti at 1.88 Å and 2 Zr at 2.14 to 2.21 Å. Another O shifts the other way, by -0.23 eV in r²SCAN.", "r²SCAN": 0.13, "HSE06": 0.16, "PBEsol": 0.12}, {"member": "V_Zr(+1)", "note": "The O is on or near a site of its own, 1.7 Å from the nearest part of the defect, and has 1 V at 1.73 Å and 2 Zr at 2.33 to 2.34 Å.", "r²SCAN": 0.96, "HSE06": 1.07, "PBEsol": 0.87}, {"member": "W_Zr(+2)", "note": "The O is on or near a site of its own, 1.9 Å from the nearest part of the defect, and has 1 W at 1.87 Å and 2 Zr at 2.23 to 2.29 Å.", "r²SCAN": 1.31, "HSE06": 1.39, "PBEsol": 1.23}, {"member": "Y_Zr(-1)", "note": "The O is on or near a site of its own, 2.2 Å from the nearest part of the defect, and has 2 Zr at 2.00 to 2.10 Å and 1 Y at 2.18 Å.", "r²SCAN": -0.47, "HSE06": -0.5, "PBEsol": -0.45}, {"member": "Zn_Zr(-2)", "note": "The O is on or near a site of its own, 2.2 Å from the nearest part of the defect, and has 2 Zr at 1.99 to 2.01 Å and 1 Zn at 2.20 Å.", "r²SCAN": -0.77, "HSE06": -0.83, "PBEsol": -0.74}], "agreement": {"margin": 0.1, "all methods": {"on_each_member's_sign": {"agree": 52, "disagree": 0, "too_close_to_tell": 7}, "on_each_pair's_order": {"agree": 1526, "disagree": 0, "too_close_to_tell": 185}}, "HSE06 against r²SCAN": {"on_each_member's_sign": {"agree": 53, "disagree": 0, "too_close_to_tell": 6}, "on_each_pair's_order": {"agree": 1532, "disagree": 0, "too_close_to_tell": 179}, "mean_difference": 0.00678, "mean_absolute_difference_as_percent_of_the_mean_size": 7.9, "mean_absolute_difference_in_changes_between_members_as_percent_of_their_mean_size": 8.0}, "PBEsol against r²SCAN": {"on_each_member's_sign": {"agree": 53, "disagree": 0, "too_close_to_tell": 6}, "on_each_pair's_order": {"agree": 1536, "disagree": 0, "too_close_to_tell": 175}, "mean_difference": -0.00373, "mean_absolute_difference_as_percent_of_the_mean_size": 7.0, "mean_absolute_difference_in_changes_between_members_as_percent_of_their_mean_size": 7.2}}}, {"quantity": "the Zr 3d shift of the defect's own Zr, or else of the one whose bonds it changes most, or if our count of bonds finds none, of the one within 5.5 Å that has the largest initial-state shift, against its own site in the perfect crystal (or, if it's on none, the mean of the sites), in eV", "methods_and_checks": ["Each is a ΔSCF shift in VASP, with a whole core hole, on r²SCAN's structure in a cell of 144 sites, and is positive for a higher binding energy. A small v is a vacancy. This method missed its lab check: r²SCAN's shifts of hosts' atoms were a mean 56% off those measured for the same bonds at surfaces, at interfaces and in films, mostly too large at charged defects and too small at neutral ones, and its shifts of guests were 89% off. That of Si–H in silicon had the wrong sign, and no metal's line was checked."], "members": [{"member": "Ag_Zr(-3)", "note": "The Zr is on or near a site of its own, 3.9 Å from the nearest part of the defect, and has 7 O at 1.93 to 2.33 Å. It was chosen for its initial-state shift.", "r²SCAN": -0.88, "HSE06": -0.87, "PBEsol": -0.86}, {"member": "Al_Zr(-1)", "note": "The Zr is on or near a site of its own, 3.6 Å from the nearest part of the defect, and has 7 O at 2.06 to 2.31 Å. It was chosen for its initial-state shift.", "r²SCAN": -0.38, "HSE06": -0.39, "PBEsol": -0.36}, {"member": "As_Zr(+1)", "note": "The Zr is on or near a site of its own, 3.9 Å from the nearest part of the defect, and has 7 O at 2.04 to 2.32 Å. It was chosen for its initial-state shift.", "r²SCAN": 0.44, "HSE06": 0.47, "PBEsol": 0.41}, {"member": "Au_Zr(-3)", "note": "The Zr is on or near a site of its own, 2.8 Å from the nearest part of the defect, and has 7 O at 1.97 to 2.39 Å and 1 Au at 2.84 Å.", "r²SCAN": -0.67, "HSE06": -0.68, "PBEsol": -0.66}, {"member": "Ba_Zr(-2)", "note": "The Zr is on or near a site of its own, 4.0 Å from the nearest part of the defect, and has 7 O at 1.94 to 2.28 Å. It was chosen for its initial-state shift. In r²SCAN an atom of Ba_Zr(-2) moved 0.32 Å from the start, which was HSE06's shape, so the two functionals may differ on its structure.", "r²SCAN": -0.55, "HSE06": -0.57, "PBEsol": -0.53}, {"member": "Be_Zr(-2)", "note": "The Zr is on or near a site of its own, 2.6 Å from the nearest part of the defect, and has 7 O at 2.03 to 2.32 Å and 1 Be at 2.63 Å.", "r²SCAN": -0.32, "HSE06": -0.33, "PBEsol": -0.31}, {"member": "Be_Zr(0)", "note": "The Zr is on or near a site of its own, 2.8 Å from the nearest part of the defect, and has 7 O at 2.04 to 2.29 Å and 1 Be at 2.79 Å. Another Zr's initial-state shift in r²SCAN is the other way, +0.24 eV against this one's -0.06. In the search for starts, the same atoms had a lower state as another defect, so this one is metastable.", "r²SCAN": -0.04, "HSE06": -0.04, "PBEsol": -0.04}, {"member": "Bi_Zr(+1)", "note": "The Zr is on or near a site of its own, 3.5 Å from the nearest part of the defect, and has 7 O at 2.05 to 2.30 Å. It was chosen for its initial-state shift.", "r²SCAN": 0.22, "HSE06": 0.23, "PBEsol": 0.2}, {"member": "Bi_Zr(-1)", "note": "The Zr is on or near a site of its own, 4.0 Å from the nearest part of the defect, and has 7 O at 2.00 to 2.27 Å. It was chosen for its initial-state shift.", "r²SCAN": -0.3, "HSE06": -0.3, "PBEsol": -0.29}, {"member": "Ca_Zr(-2)", "note": "The Zr is on or near a site of its own, 3.9 Å from the nearest part of the defect, and has 7 O at 1.96 to 2.32 Å. It was chosen for its initial-state shift.", "r²SCAN": -0.51, "HSE06": -0.53, "PBEsol": -0.49}, {"member": "Cd_Zr(-2)", "note": "The Zr is on or near a site of its own, 3.9 Å from the nearest part of the defect, and has 7 O at 1.96 to 2.31 Å. It was chosen for its initial-state shift.", "r²SCAN": -0.54, "HSE06": -0.56, "PBEsol": -0.52}, {"member": "Cr_Zr(+2)", "note": "The Zr is on or near a site of its own, 4.2 Å from the nearest part of the defect, and has 7 O at 1.98 to 2.86 Å. In the search for starts, the same atoms had a lower state as another defect, so this one is metastable. In the search for starts, another spin was too close to this closed shell to tell which is lower.", "r²SCAN": 0.27, "HSE06": 0.29, "PBEsol": 0.27}, {"member": "Cu_Zr(-3)", "note": "The Zr is on or near a site of its own, 4.1 Å from the nearest part of the defect, and has 7 O at 1.95 to 2.32 Å. It was chosen for its initial-state shift. With the hole the lowest empty level lies only 0.16 eV in r²SCAN and 0.17 eV in PBEsol above the highest filled one, at this k-point. So some charge may have fallen towards that hole, or another final state may lie close by, and this shift is less sure.", "r²SCAN": -0.91, "HSE06": -0.88, "PBEsol": -0.87}, {"member": "Ga_Zr(-1)", "note": "The Zr is on or near a site of its own, 3.5 Å from the nearest part of the defect, and has 7 O at 2.06 to 2.30 Å. It was chosen for its initial-state shift.", "r²SCAN": -0.36, "HSE06": -0.37, "PBEsol": -0.35}, {"member": "Ge_Zr(0)", "note": "The Zr is on or near a site of its own, 3.8 Å from the nearest part of the defect, and has 7 O at 2.04 to 2.29 Å. It was chosen for its initial-state shift. Another Zr's initial-state shift in r²SCAN is the other way, -0.21 eV against this one's +0.25.", "r²SCAN": 0.22, "HSE06": 0.23, "PBEsol": 0.2}, {"member": "Hf_Zr(0)", "note": "The Zr is on or near a site of its own, 3.9 Å from the nearest part of the defect, and has 7 O at 2.05 to 2.28 Å. It was chosen for its initial-state shift.", "r²SCAN": -0.01, "HSE06": -0.01, "PBEsol": -0.01}, {"member": "Hg_Zr(-2)", "note": "The Zr is on or near a site of its own, 3.9 Å from the nearest part of the defect, and has 7 O at 1.96 to 2.33 Å. It was chosen for its initial-state shift.", "r²SCAN": -0.55, "HSE06": -0.56, "PBEsol": -0.54}, {"member": "In_Zr(-1)", "note": "The Zr is on or near a site of its own, 3.9 Å from the nearest part of the defect, and has 7 O at 2.00 to 2.29 Å. It was chosen for its initial-state shift.", "r²SCAN": -0.28, "HSE06": -0.29, "PBEsol": -0.27}, {"member": "Ir_Zr(-1)", "note": "The Zr is on or near a site of its own, 3.7 Å from the nearest part of the defect, and has 7 O at 2.05 to 2.31 Å. It was chosen for its initial-state shift.", "r²SCAN": -0.46, "HSE06": -0.43, "PBEsol": -0.46}, {"member": "Ir_Zr(-3)", "note": "The Zr is on or near a site of its own, 2.7 Å from the nearest part of the defect, and has 7 O at 2.09 to 2.29 Å and 1 Ir at 2.68 Å.", "r²SCAN": -1.21, "HSE06": -1.28, "PBEsol": -1.13}, {"member": "La_Zr(-1)", "note": "The Zr is on or near a site of its own, 4.0 Å from the nearest part of the defect, and has 7 O at 1.98 to 2.27 Å. It was chosen for its initial-state shift.", "r²SCAN": -0.3, "HSE06": -0.31, "PBEsol": -0.29}, {"member": "Li_Zr(-1)", "note": "The Zr is on or near a site of its own, 3.7 Å from the nearest part of the defect, and has 6 O at 2.05 to 2.23 Å.", "r²SCAN": -0.13, "HSE06": -0.11, "PBEsol": -0.12}, {"member": "Li_Zr(-3)", "note": "The Zr is on or near a site of its own, 3.7 Å from the nearest part of the defect, and has 7 O at 1.95 to 2.34 Å. It was chosen for its initial-state shift.", "r²SCAN": -0.74, "HSE06": -0.77, "PBEsol": -0.71}, {"member": "Mg_Zr(-2)", "note": "The Zr is on or near a site of its own, 3.8 Å from the nearest part of the defect, and has 7 O at 1.98 to 2.33 Å. It was chosen for its initial-state shift.", "r²SCAN": -0.5, "HSE06": -0.52, "PBEsol": -0.48}, {"member": "Mg_Zr(0)", "note": "The Zr is on or near a site of its own, 3.7 Å from the nearest part of the defect, and has 6 O at 2.06 to 2.23 Å. Another Zr's initial-state shift in r²SCAN is the other way, -0.20 eV against this one's +0.02.", "r²SCAN": 0.02, "HSE06": 0.05, "PBEsol": 0.03}, {"member": "Mo_Zr(+2)", "note": "The Zr is on or near a site of its own, 4.0 Å from the nearest part of the defect, and has 7 O at 2.04 to 2.24 Å. It was chosen for its initial-state shift.", "r²SCAN": 0.51, "HSE06": 0.53, "PBEsol": 0.49}, {"member": "Nb_Zr(+1)", "note": "The Zr is on or near a site of its own, 3.9 Å from the nearest part of the defect, and has 7 O at 2.05 to 2.24 Å. It was chosen for its initial-state shift.", "r²SCAN": 0.26, "HSE06": 0.27, "PBEsol": 0.25}, {"member": "Os_Zr(-2)", "note": "The Zr is on or near a site of its own, 2.8 Å from the nearest part of the defect, and has 7 O at 2.03 to 2.45 Å and 1 Os at 2.79 Å.", "r²SCAN": -1.1, "HSE06": -1.09, "PBEsol": -1.07}, {"member": "Pb_Zr(-2)", "note": "The Zr is on or near a site of its own, 4.0 Å from the nearest part of the defect, and has 7 O at 1.96 to 2.28 Å. It was chosen for its initial-state shift.", "r²SCAN": -0.61, "HSE06": -0.62, "PBEsol": -0.59}, {"member": "Pb_Zr(0)", "note": "The Zr is on or near a site of its own, 3.5 Å from the nearest part of the defect, and has 7 O at 2.05 to 2.28 Å. It was chosen for its initial-state shift.", "r²SCAN": -0.08, "HSE06": -0.08, "PBEsol": -0.08}, {"member": "Pd_Zr(-2)", "note": "The Zr is on or near a site of its own, 4.1 Å from the nearest part of the defect, and has 7 O at 1.96 to 2.30 Å. It was chosen for its initial-state shift.", "r²SCAN": -0.67, "HSE06": -0.7, "PBEsol": -0.65}, {"member": "Pt_Zr(-2)", "note": "The Zr is on or near a site of its own, 4.1 Å from the nearest part of the defect, and has 7 O at 1.96 to 2.30 Å. It was chosen for its initial-state shift.", "r²SCAN": -0.67, "HSE06": -0.71, "PBEsol": -0.65}, {"member": "Re_Zr(+3)", "note": "The Zr is on or near a site of its own, 4.0 Å from the nearest part of the defect, and has 7 O at 2.04 to 2.31 Å. It was chosen for its initial-state shift.", "r²SCAN": 0.68, "HSE06": 0.71, "PBEsol": 0.66}, {"member": "Rh_Zr(-1)", "note": "The Zr is on or near a site of its own, 3.6 Å from the nearest part of the defect, and has 7 O at 2.06 to 2.30 Å. It was chosen for its initial-state shift.", "r²SCAN": -0.41, "HSE06": -0.41, "PBEsol": -0.41}, {"member": "Rh_Zr(-3)", "note": "The Zr is on or near a site of its own, 2.7 Å from the nearest part of the defect, and has 7 O at 2.07 to 2.32 Å and 1 Rh at 2.72 Å.", "r²SCAN": -1.06, "HSE06": -1.07, "PBEsol": -0.99}, {"member": "Ru_Zr(-2)", "note": "The Zr is on or near a site of its own, 3.9 Å from the nearest part of the defect, and has 7 O at 1.97 to 2.29 Å. It was chosen for its initial-state shift.", "r²SCAN": -0.92, "HSE06": -0.8, "PBEsol": -0.93}, {"member": "Sb_Zr(+1)", "note": "The Zr is on or near a site of its own, 3.9 Å from the nearest part of the defect, and has 7 O at 2.04 to 2.26 Å. It was chosen for its initial-state shift.", "r²SCAN": 0.33, "HSE06": 0.35, "PBEsol": 0.31}, {"member": "Sc_Zr(-1)", "note": "The Zr is on or near a site of its own, 3.9 Å from the nearest part of the defect, and has 7 O at 2.01 to 2.30 Å. It was chosen for its initial-state shift.", "r²SCAN": -0.25, "HSE06": -0.26, "PBEsol": -0.24}, {"member": "Si_Zr(0)", "note": "The Zr is on or near a site of its own, 3.9 Å from the nearest part of the defect, and has 7 O at 2.02 to 2.28 Å. It was chosen for its initial-state shift. Another Zr's initial-state shift in r²SCAN is the other way, -0.27 eV against this one's +0.40.", "r²SCAN": 0.37, "HSE06": 0.41, "PBEsol": 0.35}, {"member": "Sr_Zr(-2)", "note": "The Zr is on or near a site of its own, 4.0 Å from the nearest part of the defect, and has 7 O at 1.95 to 2.29 Å. It was chosen for its initial-state shift.", "r²SCAN": -0.53, "HSE06": -0.56, "PBEsol": -0.51}, {"member": "Ta_Zr(+1)", "note": "The Zr is on or near a site of its own, 3.9 Å from the nearest part of the defect, and has 7 O at 2.05 to 2.25 Å. It was chosen for its initial-state shift.", "r²SCAN": 0.24, "HSE06": 0.26, "PBEsol": 0.24}, {"member": "Tc_Zr(+3)", "note": "The Zr is on or near a site of its own, 4.0 Å from the nearest part of the defect, and has 7 O at 2.04 to 2.34 Å. It was chosen for its initial-state shift.", "r²SCAN": 0.69, "HSE06": 0.72, "PBEsol": 0.67}, {"member": "V_Zr(+1)", "note": "The Zr is on or near a site of its own, 3.9 Å from the nearest part of the defect, and has 7 O at 2.04 to 2.34 Å. It was chosen for its initial-state shift.", "r²SCAN": 0.39, "HSE06": 0.42, "PBEsol": 0.37}, {"member": "W_Zr(+2)", "note": "The Zr is on or near a site of its own, 4.0 Å from the nearest part of the defect, and has 7 O at 2.04 to 2.22 Å. It was chosen for its initial-state shift.", "r²SCAN": 0.49, "HSE06": 0.51, "PBEsol": 0.47}, {"member": "Y_Zr(-1)", "note": "The Zr is on or near a site of its own, 4.0 Å from the nearest part of the defect, and has 7 O at 2.00 to 2.28 Å. It was chosen for its initial-state shift.", "r²SCAN": -0.27, "HSE06": -0.28, "PBEsol": -0.26}, {"member": "Zn_Zr(-2)", "note": "The Zr is on or near a site of its own, 3.8 Å from the nearest part of the defect, and has 7 O at 1.98 to 2.31 Å. It was chosen for its initial-state shift.", "r²SCAN": -0.51, "HSE06": -0.52, "PBEsol": -0.49}], "agreement": {"margin": 0.1, "all methods": {"on_each_member's_sign": {"agree": 42, "disagree": 0, "too_close_to_tell": 4}, "on_each_pair's_order": {"agree": 906, "disagree": 0, "too_close_to_tell": 129}}, "HSE06 against r²SCAN": {"on_each_member's_sign": {"agree": 42, "disagree": 0, "too_close_to_tell": 4}, "on_each_pair's_order": {"agree": 913, "disagree": 0, "too_close_to_tell": 122}, "mean_difference": 0.00304, "mean_absolute_difference_as_percent_of_the_mean_size": 4.3, "mean_absolute_difference_in_changes_between_members_as_percent_of_their_mean_size": 5.2}, "PBEsol against r²SCAN": {"on_each_member's_sign": {"agree": 42, "disagree": 0, "too_close_to_tell": 4}, "on_each_pair's_order": {"agree": 915, "disagree": 0, "too_close_to_tell": 120}, "mean_difference": 0.00761, "mean_absolute_difference_as_percent_of_the_mean_size": 3.7, "mean_absolute_difference_in_changes_between_members_as_percent_of_their_mean_size": 4.1}}}]}